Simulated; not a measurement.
{"material": "Fm-3m InTe(110) on I4mm BaSrTi₂O₆(100) [perovskite (110)]", "family": "metals on semiconductors and insulators", "design": {"substrate": "BaSrTi2O6", "film": "InTe", "fit": 1}, "method": "One abrupt interface between two stoichiometric slabs in vacuum, at 0 K, with the film strained to the substrate. Indices are on the axes of each space group's standard setting. Each crystal was relaxed beforehand in r²SCAN+rVV10 in VASP. The learned potential PET-MAD ranked its faces and endings, and with D3 chose the arrangement, and but for magnetic metals and some other magnets set the film's thinning and inner displacements and each slab's far face, which DFT holds as they are. r²SCAN+rVV10 in our DFT code (PAW, 480 eV, dipole correction) relaxed up to 6 Å on each side of the interface, and the same atoms of each slab alone, for up to three pairs of endings. The values are those of the pair with the highest work of separation less the cost of its two cuts, which is the potential's less what the bare slabs gain in DFT. Band edges are those of the unstrained bulk crystals in HSE06, plus any spin–orbit shift from r²SCAN in VASP, lined up by the atoms' potentials in each slab's middle, and followed to the interface along any field there.", "check_against_measurements": {"summary": "The barriers were compared with published measurements on 249 pairs, whatever face was measured and with a pair's two barriers related by its measured gap, and were 0.45 eV off for electrons and 0.53 for holes (root mean square), with the largest misses on wide gaps. Their differences between two substrates under one metal beat predicting none, though for electrons only narrowly without the gaps of over 5 eV, but those between two metals on one substrate didn't: they were 0.44 eV off against 0.38, though 70% of those measured at 0.2 eV or more had the right sign. The works were compared with those of 62 pairs, mostly from liquid drops on ceramics or glass and then raised by 28% (the median by which the solid metals' calculated surface energies exceed their liquids' measured surface tensions), and were 0.76 J/m² too high on average, most of all on nitrides, SiC and diamond, and their differences were worse than predicting none (1.04 against 0.54 J/m²). The dipole is unchecked. Where two metals' barriers were calculated to differ by 0.65 eV or more, the measured difference was typically a third of that, so a ranking of metals is the calculation's, and may not hold in real contacts. The 25 electron barriers that were calculated at 0.6 eV or less, with 1.5 eV or more for holes, were 0.5 eV too low on average. About a fifth of the library was added after this comparison: most of its magnets, ordered alloys and semimetals, every crystal of over 24 atoms, and those with Pr, Nd or a noble gas. Eleven electron barriers with those metals, seven of them Cr's, were then 0.77 eV off, or 0.43 without Cr on BN, which was 2.2 eV too low. Three more were stopped unfinished.", "properties": {"electron barrier": {"bar": "missed, with an error in a change of substrate of 0.63 eV, against a bar of 0.40 and 1.31 for predicting no change", "least_change_taken_as_resolved": "0.65 eV"}, "hole barrier": {"bar": "missed, with an error in a change of substrate of 0.80 eV, against a bar of 0.40 and 1.71 for predicting no change", "least_change_taken_as_resolved": "0.8 eV"}}, "failed": {"a barrier's change between two metals on one substrate": "an error of 0.44 eV, against a bar of 0.40 and 0.38 for predicting no change", "work of separation": "an error in a change of 1.04 J/m², against a bar of 0.45 and 0.54 for predicting no change"}}, "known_limit": "Against measurements of liquid metals on crystals with a gap, this method's works of separation did worse than predicting no change. They are those of ideal, clean faces, and can be many times the measured ones, above all on diamond, SiC and nitrides. Our DFT code often warns that a k-mesh, which is shifted off Γ, lacks the crystal's symmetry. For 107 bulk crystals with that warning, the HSE06 gaps were within 0.1 eV of VASP's. Its effect on the slabs is untested.", "warnings": ["BaSrTi₂O₆ is a small ordered cell, which stands for a crystal whose mixed atoms are usually disordered. Its gap and band edges may differ from a random one's by a few tenths of an eV.", "Nothing tests how far the two crystals would react in time, or whether this interface could be grown. Other faces, endings or oxygen contents can give very different values."], "caution": "Some of these results are doubtful; see the notes after them.", "substrate": {"formula": "BaSrTi2O6", "space_group": "I4mm", "lattice_lengths_A": [5.577, 5.577, 7.928], "face": "(100)", "cells_in_the_ending": 1, "outer_planes_before_relaxing": "O₂, BaSrTi₂O₂ at 1.4 Å, O₄ at 2.8 Å (the cut goes through a plane of O₄, and leaves it partly filled, with O₂)", "on_the_relaxed_bare_face": "each element's outermost atom lies at a depth of 0.0 Å for O, 0.9 Å for Ba, 1.1 Å for Sr and 1.2 Å for Ti", "hse06_gap_eV": 3.31, "r2scan_rvv10_gap_without_spin_orbit_coupling_eV": 2.23, "spin_orbit_coupling_included": true, "bare_ionisation_energy_eV": 7.02, "bare_electron_affinity_eV": 3.72}, "film": {"formula": "InTe", "space_group": "Fm-3m", "lattice_lengths_A": [6.197, 6.197, 6.197], "face": "(110)", "cells_in_the_ending": 1, "outer_planes_before_relaxing": "InTe, InTe at 2.2 Å", "on_the_relaxed_bare_face": "each element's outermost atom lies at a depth of 0.0 Å for In and 0.2 Å for Te", "note": "The lattice lengths are the unstrained crystal's, and the bare levels the strained film's.", "bare_work_function_eV": 4.53}, "fit": "3 cells of InTe(110) on 2 of BaSrTi₂O₆(100), with [1-1-2] along [001], in 88.4 Å² and 176 atoms; the film is strained by +4.5% and +3.9% in the plane and −3.5% along its normal", "values": {"electron_barrier_eV": 0.2, "hole_barrier_eV": 3.11, "work_of_separation_J_per_m2": 0.6, "shortest_distance_across_A": 2.11, "interface_dipole_eV": 0.62}, "standard_errors": {"electron_barrier_eV": 0.2, "hole_barrier_eV": 0.2, "interface_dipole_eV": 0.2}, "definitions": {"electron_barrier_eV": "The substrate's conduction edge less the Fermi level.", "hole_barrier_eV": "The Fermi level less the substrate's valence edge.", "work_of_separation_J_per_m2": "The energy to part the interface into two relaxed slabs, with the film still strained.", "shortest_distance_across_A": "The shortest distance between an atom of the substrate and one of the film.", "interface_dipole_eV": "How far joining raises the film's levels against the substrate's, from where a common vacuum level puts them.", "standard_errors": "Rough allowances for tied endings, a field in a slab, charge in r²SCAN's bands or a semimetal's gap on the k-mesh. They aren't statistical, and leave out the method's own error."}, "search": ["the learned potential PET-MAD, with D3's dispersion, relaxed 32 placings, and has a work of separation of 0.62 J/m² for this one", "BaSrTi₂O₆ ends, before relaxing and in one cell of its face, in O₂, BaSrTi₂O₂ at 1.4 Å, O₄ at 2.8 Å (the cut goes through a plane of O₄, and leaves it partly filled, with O₂)", "InTe ends, before relaxing and in one cell of its face, in InTe, InTe at 2.2 Å", "BaSrTi₂O₆'s indices are on its ordered cell's axes, and its (100) is the (110) face of its parent perovskite"], "other_endings": [], "bonding": "shortest distance across 2.11 Å (In–O, the film's atom first); contacts within 1.17 times their covalent radii and 0.7 Å of both atoms' shortest: In–O 2.3 per nm² at 2.11 Å, Te–Ti 2.3 per nm² at 3.00–3.18 Å, Te–Sr 1.1 per nm² at 3.56 Å, Te–Ba 2.3 per nm² at 3.60–3.61 Å", "structure": {"cell_A": [[0.0, 7.928, 0.0], [-11.154, 0.0, 0.0], [0.0, 0.0, 44.8]], "symbols": "O O Ba Sr Ti Ti O O O O O O Ba Sr Ti Ti O O O O O O Ba Sr Ti Ti O O O O O O Ba Sr Ti Ti O O O O O O Ba Sr Ti Ti O O O O O O Ba Sr Ti Ti O O O O O O Ba Sr Ti Ti O O O O O O Ba Sr Ti Ti O O O O O O Ba Sr Ti Ti O O O O O O Ba Sr Ti Ti O O O O O O Ba Sr Ti Ti O O O O O O Ba Sr Ti Ti O O O O O O Ba Sr Ti Ti O O O O O O Ba Sr Ti Ti O O O O In Te In Te In Te In Te In Te In Te In Te In Te In Te In Te In Te In Te In Te In Te In Te In Te In Te In Te", "substrate_atoms": 140, "positions_from_the_learned_potential_A": [[-4.37, 2.05, 6.68], [-1.24, 5.78, 6.68], [-5.58, 7.88, 7.6], [-5.61, 3.92, 7.85], [-2.54, 5.9, 7.84], [-3.07, 1.96, 7.84], [-2.81, 7.87, 7.72], [-2.77, 3.89, 7.84], [-1.52, 5.95, 9.33], [-4.36, 5.86, 9.03], [-4.08, 1.87, 9.33], [-1.24, 1.91, 9.05], [-2.8, 3.93, 10.6], [-2.78, 7.92, 10.59], [-5.64, 1.98, 10.56], [-5.52, 5.98, 10.56], [-5.59, 3.87, 10.56], [-5.56, 7.84, 10.57], [-4.18, 1.91, 11.96], [-1.4, 1.91, 11.96], [-1.39, 5.87, 11.97], [-4.19, 5.87, 11.97], [-5.58, 7.89, 13.36], [-5.58, 3.95, 13.36], [-2.79, 5.95, 13.36], [-2.79, 1.98, 13.36], [-2.79, 7.84, 13.36], [-2.79, 3.88, 13.36], [-1.39, 5.87, 14.75], [-4.19, 5.87, 14.75], [-4.18, 1.91, 14.76], [-1.4, 1.91, 14.76], [-2.79, 3.93, 16.15], [-2.79, 7.92, 16.15], [-5.58, 1.98, 16.15], [-5.58, 5.95, 16.15], [-5.58, 3.88, 16.15], [-5.58, 7.84, 16.15], [-4.18, 1.91, 17.54], [-1.4, 1.91, 17.54], [-1.39, 5.87, 17.55], [-4.19, 5.87, 17.55], [-5.58, 7.89, 18.94], [-5.58, 3.95, 18.94], [-2.79, 5.95, 18.94], [-2.79, 1.98, 18.94], [-2.79, 7.84, 18.94], [-2.79, 3.88, 18.94], [-1.42, 5.9, 20.39], [-4.2, 5.86, 20.3], [-4.15, 1.89, 20.39], [-1.39, 1.91, 20.35], [-2.77, 3.92, 21.69], [-2.79, 7.9, 21.72], [-5.6, 1.98, 21.69], [-5.6, 5.96, 21.72], [-5.58, 3.87, 21.72], [-5.53, 7.84, 21.75], [-4.28, 1.96, 23.3], [-1.4, 1.92, 23.16], [-1.22, 5.83, 23.26], [-4.09, 5.84, 22.99], [-5.57, 7.92, 24.54], [-5.55, 3.93, 24.41], [-3.02, 5.92, 24.5], [-2.69, 2.01, 24.41], [-2.82, 7.79, 24.37], [-2.75, 3.88, 24.52], [-4.37, 5.86, 25.66], [-1.86, 1.71, 26.03], [-9.95, 2.05, 6.68], [-6.82, 5.78, 6.68], [-0.0, 7.88, 7.6], [-0.03, 3.92, 7.85], [-8.11, 5.9, 7.84], [-8.64, 1.96, 7.84], [-8.38, 7.87, 7.72], [-8.35, 3.89, 7.84], [-7.09, 5.95, 9.33], [-9.94, 5.86, 9.03], [-9.66, 1.87, 9.33], [-6.81, 1.91, 9.05], [-8.38, 3.93, 10.6], [-8.36, 7.92, 10.59], [-0.06, 1.98, 10.56], [-11.1, 5.98, 10.56], [-0.01, 3.87, 10.56], [-11.14, 7.84, 10.57], [-9.76, 1.91, 11.96], [-6.97, 1.91, 11.96], [-6.97, 5.87, 11.97], [-9.76, 5.87, 11.97], [0.0, 7.89, 13.36], [0.0, 3.95, 13.36], [-8.37, 5.95, 13.36], [-8.37, 1.98, 13.36], [-8.37, 7.84, 13.36], [-8.37, 3.88, 13.36], [-6.97, 5.87, 14.75], [-9.76, 5.87, 14.75], [-9.76, 1.91, 14.76], [-6.97, 1.91, 14.76], [-8.37, 3.93, 16.15], [-8.37, 7.92, 16.15], [0.0, 1.98, 16.15], [0.0, 5.95, 16.15], [0.0, 3.88, 16.15], [0.0, 7.84, 16.15], [-9.76, 1.91, 17.54], [-6.97, 1.91, 17.54], [-6.97, 5.87, 17.55], [-9.76, 5.87, 17.55], [0.0, 7.89, 18.94], [0.0, 3.95, 18.94], [-8.37, 5.95, 18.94], [-8.37, 1.98, 18.94], [-8.37, 7.84, 18.94], [-8.37, 3.88, 18.94], [-6.98, 5.89, 20.38], [-9.78, 5.88, 20.32], [-9.71, 1.89, 20.4], [-6.93, 1.92, 20.29], [-8.36, 3.94, 21.71], [-8.38, 7.92, 21.74], [-11.07, 1.96, 21.74], [-0.06, 5.97, 21.74], [-11.14, 3.88, 21.73], [-0.01, 7.85, 21.78], [-9.89, 1.93, 23.24], [-7.06, 1.86, 22.95], [-6.83, 5.88, 23.25], [-9.67, 5.92, 23.05], [-0.02, 7.9, 24.71], [-11.12, 3.95, 24.35], [-8.48, 5.95, 24.43], [-8.11, 2.02, 24.55], [-8.35, 7.85, 24.51], [-8.29, 3.92, 24.44], [-9.76, 5.75, 25.76], [-6.71, 2.02, 25.56], [-10.31, 7.8, 38.02], [-8.45, 5.15, 38.12], [-10.32, 3.85, 36.2], [-1.01, 6.47, 35.94], [-10.3, 7.79, 33.86], [-8.44, 5.15, 33.92], [-10.29, 3.86, 31.87], [-1.24, 6.35, 31.66], [-10.45, 7.92, 29.66], [-8.46, 5.27, 29.72], [-10.18, 4.83, 27.6], [-1.58, 5.95, 27.34], [-6.59, 2.51, 38.02], [-4.73, 7.79, 38.12], [-6.6, 6.49, 36.2], [-8.45, 1.19, 35.94], [-6.58, 2.5, 33.86], [-4.72, 7.79, 33.92], [-6.47, 6.46, 31.86], [-8.26, 1.3, 31.48], [-7.35, 2.61, 29.07], [-4.75, 7.45, 29.42], [-6.21, 5.86, 27.19], [-9.59, 2.08, 27.18], [-2.87, 5.15, 38.02], [-1.01, 2.51, 38.12], [-2.89, 1.21, 36.2], [-4.73, 3.83, 35.94], [-2.86, 5.14, 33.86], [-1.01, 2.51, 33.92], [-2.85, 1.17, 31.93], [-4.7, 3.78, 31.89], [-3.16, 4.95, 29.67], [-1.27, 2.47, 29.82], [-2.61, 0.91, 27.82], [-4.85, 3.24, 27.87]], "relaxed_positions_A": [[-4.37, 2.05, 6.68], [-1.24, 5.78, 6.68], [-5.58, 7.88, 7.6], [-5.61, 3.92, 7.85], [-2.54, 5.9, 7.84], [-3.07, 1.96, 7.84], [-2.81, 7.87, 7.72], [-2.77, 3.89, 7.84], [-1.52, 5.95, 9.33], [-4.36, 5.86, 9.03], [-4.08, 1.87, 9.33], [-1.24, 1.91, 9.05], [-2.8, 3.93, 10.6], [-2.78, 7.92, 10.59], [-5.64, 1.98, 10.56], [-5.52, 5.98, 10.56], [-5.59, 3.87, 10.56], [-5.56, 7.84, 10.57], [-4.18, 1.91, 11.96], [-1.4, 1.91, 11.96], [-1.39, 5.87, 11.97], [-4.19, 5.87, 11.97], [-5.58, 7.89, 13.36], [-5.58, 3.95, 13.36], [-2.79, 5.95, 13.36], [-2.79, 1.98, 13.36], [-2.79, 7.84, 13.36], [-2.79, 3.88, 13.36], [-1.39, 5.87, 14.75], [-4.19, 5.87, 14.75], [-4.18, 1.91, 14.76], [-1.4, 1.91, 14.76], [-2.79, 3.93, 16.15], [-2.79, 7.92, 16.15], [-5.58, 1.98, 16.15], [-5.58, 5.95, 16.15], [-5.58, 3.88, 16.15], [-5.58, 7.84, 16.15], [-4.18, 1.91, 17.54], [-1.4, 1.91, 17.54], [-1.39, 5.87, 17.55], [-4.19, 5.87, 17.55], [-5.58, 7.89, 18.94], [-5.58, 3.95, 18.94], [-2.79, 5.95, 18.94], [-2.79, 1.98, 18.94], [-2.79, 7.84, 18.94], [-2.79, 3.88, 18.94], [-1.42, 5.9, 20.38], [-4.2, 5.86, 20.28], [-4.15, 1.89, 20.38], [-1.4, 1.9, 20.33], [-2.78, 3.92, 21.69], [-2.8, 7.89, 21.72], [-5.6, 1.98, 21.7], [-5.59, 5.96, 21.72], [-5.58, 3.86, 21.71], [-5.54, 7.84, 21.74], [-4.3, 1.96, 23.28], [-1.4, 1.91, 23.15], [-1.21, 5.84, 23.24], [-4.09, 5.84, 22.97], [-5.58, 7.9, 24.57], [-5.56, 3.94, 24.43], [-3.01, 5.91, 24.5], [-2.7, 2.0, 24.4], [-2.83, 7.79, 24.36], [-2.75, 3.88, 24.48], [-4.37, 5.83, 25.63], [-1.9, 1.72, 26.01], [-9.95, 2.05, 6.68], [-6.82, 5.78, 6.68], [-0.0, 7.88, 7.6], [-0.03, 3.92, 7.85], [-8.11, 5.9, 7.84], [-8.64, 1.96, 7.84], [-8.38, 7.87, 7.72], [-8.35, 3.89, 7.84], [-7.09, 5.95, 9.33], [-9.94, 5.86, 9.03], [-9.66, 1.87, 9.33], [-6.81, 1.91, 9.05], [-8.38, 3.93, 10.6], [-8.36, 7.92, 10.59], [-0.06, 1.98, 10.56], [-11.1, 5.98, 10.56], [-0.01, 3.87, 10.56], [-11.14, 7.84, 10.57], [-9.76, 1.91, 11.96], [-6.97, 1.91, 11.96], [-6.97, 5.87, 11.97], [-9.76, 5.87, 11.97], [0.0, 7.89, 13.36], [0.0, 3.95, 13.36], [-8.37, 5.95, 13.36], [-8.37, 1.98, 13.36], [-8.37, 7.84, 13.36], [-8.37, 3.88, 13.36], [-6.97, 5.87, 14.75], [-9.76, 5.87, 14.75], [-9.76, 1.91, 14.76], [-6.97, 1.91, 14.76], [-8.37, 3.93, 16.15], [-8.37, 7.92, 16.15], [0.0, 1.98, 16.15], [0.0, 5.95, 16.15], [0.0, 3.88, 16.15], [0.0, 7.84, 16.15], [-9.76, 1.91, 17.54], [-6.97, 1.91, 17.54], [-6.97, 5.87, 17.55], [-9.76, 5.87, 17.55], [0.0, 7.89, 18.94], [0.0, 3.95, 18.94], [-8.37, 5.95, 18.94], [-8.37, 1.98, 18.94], [-8.37, 7.84, 18.94], [-8.37, 3.88, 18.94], [-6.98, 5.89, 20.37], [-9.77, 5.87, 20.3], [-9.72, 1.89, 20.38], [-6.94, 1.92, 20.28], [-8.36, 3.93, 21.71], [-8.38, 7.91, 21.74], [-11.07, 1.96, 21.74], [-0.05, 5.97, 21.74], [-11.14, 3.88, 21.72], [-0.01, 7.85, 21.76], [-9.9, 1.93, 23.22], [-7.08, 1.84, 22.93], [-6.83, 5.87, 23.23], [-9.66, 5.92, 23.03], [-0.03, 7.9, 24.71], [-11.13, 3.94, 24.36], [-8.49, 5.95, 24.44], [-8.12, 2.02, 24.55], [-8.36, 7.83, 24.49], [-8.29, 3.91, 24.42], [-9.79, 5.72, 25.73], [-6.7, 2.02, 25.54], [-10.26, 7.84, 38.02], [-8.41, 5.2, 38.12], [-10.28, 3.9, 36.2], [-0.97, 6.52, 35.94], [-10.26, 7.83, 33.85], [-8.4, 5.2, 33.92], [-10.25, 3.94, 31.93], [-1.17, 6.42, 31.65], [-10.47, 7.95, 29.61], [-8.43, 5.28, 29.68], [-10.19, 4.82, 27.6], [-1.57, 5.96, 27.34], [-6.54, 2.56, 38.02], [-4.69, 7.84, 38.12], [-6.56, 6.54, 36.2], [-8.4, 1.23, 35.94], [-6.54, 2.55, 33.85], [-4.68, 7.84, 33.92], [-6.44, 6.5, 31.85], [-8.33, 1.3, 31.5], [-7.32, 2.59, 29.13], [-4.83, 7.48, 29.26], [-6.34, 5.85, 27.23], [-9.58, 2.07, 27.16], [-2.83, 5.2, 38.02], [-0.97, 2.56, 38.12], [-2.84, 1.25, 36.2], [-4.68, 3.88, 35.94], [-2.82, 5.19, 33.85], [-0.96, 2.55, 33.92], [-2.83, 1.3, 31.99], [-4.68, 3.78, 31.86], [-3.13, 5.02, 29.71], [-1.28, 2.44, 29.78], [-2.7, 0.98, 27.81], [-4.88, 3.29, 27.86]], "largest_force_eV_per_A": 0.018}, "notes_on_the_results": {"warnings": ["BaSrTi₂O₆'s bare levels, and so the dipole, are those of its partly filled plane, and may be far from a real surface's. So may the line-up, where the crystals hardly bond.", "The Fermi level has reached r²SCAN's own conduction band, whose carriers hold it back, so the barriers are less sure. The edges are read just behind the relaxed atoms.", "The joined cell has rearranged, moving an atom of Te in InTe by 1.5 Å, and another search could end elsewhere."]}, "run_times": ["structure search with the learned potential PET-MAD and D3 (176 atoms): 516 s on 16 vCPUs (AMD EPYC).", "r²SCAN+rVV10 potentials and edges of a bulk crystal in our DFT code (10 atoms): 10 s on 16 vCPUs (AMD EPYC).", "HSE06 band edges of a bulk crystal in our DFT code (10 atoms): 11 s on 16 vCPUs (AMD EPYC).", "r²SCAN+rVV10 relaxation of a slab in our DFT code, 3 runs (36 to 176 atoms): 56 to 616 s each on 16 vCPUs (Intel Xeon).", "r²SCAN+rVV10 single point of a slab in our DFT code (176 atoms): 332 s on 60 vCPUs (Intel Xeon).", "r²SCAN+rVV10 single point of a slab in our DFT code, 2 runs (36 to 140 atoms): 63 to 215 s each on 16 vCPUs (Intel Xeon)."]}